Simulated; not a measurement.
{"subject": "Diffusion of H as an interstitial along the Σ3 (112)[1-10] symmetric tilt boundary of RuAl (CsCl type)", "series": ["Interstitials diffusing along the Σ3 (112)[1-10] symmetric tilt boundary of RuAl (CsCl type), in which the moving element changes", "Diffusion of H as an interstitial along grain boundaries of RuAl (CsCl type), in which the boundary changes"], "method": "Plane-wave PAW r²SCAN, at a cutoff of 510 eV, with no spin–orbit coupling, zero-point energy, tunnelling or entropy. The periodic cell has 176 sites and one defect, 9.9 Å from its images. Its size is fixed, as are the atoms at its second boundary, 13.5 Å away. The perfect crystal's cell has 128 sites, and meshes that are about as dense. A learned potential proposed the defect's forms and the hops between them, some of several atoms at once, within about 4.5 Å of the boundary. An optimiser of ours then relaxed on r²SCAN's forces the forms that might be lowest, and the forms and saddles of the lowest routes, aiming at 0.03 eV/Å, on 4 k-points and with a Gaussian smearing of 0.25 eV. Those runs had no spin. Hops in which atoms pass from site to site in a ring round the cell, or that take an antisite about half its width from the rest of the defect, were left out. Each relaxed hop was traced from end to end, in steps that move no atom by more than about 0.7 Å, so a short one may have no points but its ends and its top. No frequencies were calculated. Each energy is a single point on 24 k-points, with a search for lower electronic states, extrapolated from a smearing of 0.15 eV. There the program solves a few k-points and interpolates to the rest, and the search's trials take a coarser mesh. The other methods are such single points on r²SCAN's deciding structures, on 24 k-points, scaled to their own volume of RuAl: PBEsol (480 eV, lengths × 0.9975) and RPBE (480 eV, lengths × 1.0131). Lengths, charges and moments are r²SCAN's. A route is a chain of hops that carries H on without end, at least partly along the named direction, and its migration barrier is its highest point over that defect's lowest form. Each migration barrier counts from the lowest state in its own cell, so where the boundary binds the mover it can have a higher one than the crystal and still carry more.", "known_errors": "In random cases without a gap, a second search, twice as hard and on another potential, changed the easiest direction's value by 0.03 eV on average (2% of the mean value), and by over 0.1 eV in 4 of 32, and the other direction's by 0.02 eV on average (1% of the mean value), and by over 0.1 eV in 3 of 32. In tests, mostly of metals' grain boundaries, a new search in a cell of about twice the area changed the easiest direction's value by 0.15 eV on average (8% of the mean value), and by over 0.1 eV in 7 of 12, and the other direction's by 0.13 eV on average (6% of the mean value), and by over 0.1 eV in 3 of 11. One ordered boundary or interface at 0 K isn't a real one, which is more disordered and has many routes.", "lab_check": "Too few measurements could be compared to pass or fail our migration barriers in conducting compounds. The mean error of r²SCAN was 1.56 eV for 3 loosely measured activation energies of guests in films of TiN (205% of their size, with all of ours too high). Such measurements disagree widely, and a film may have open gaps between its grains.", "clean_boundary": {"method": "r²SCAN", "crystal": "CsCl type", "sigma": 3, "disorientation_deg": 60.0, "energy_J_m2": 0.633, "excess_volume_A": 0.14, "work_of_separation_J_m2": 4.86, "roomiest_hole_radius_A": 1.87, "roomiest_hole_radius_in_the_bulk_A": 1.67, "repeat_in_coincidence_cells": 1, "found_by": "A search of 1,492 trials on interatomic potentials, ranked by the learned PET-MAD, varied the grains' slide, the boundary's number of atoms and its repeat, at the crystal's composition. r²SCAN relaxed the lowest candidates, and this is the lowest of those that ended soundly, or the simplest that ties with it."}, "in_the_perfect_crystal": [{"defect": "H as an interstitial", "searched": {"PET-MAD": {"starts": 19, "forms": 1, "paths": 26}, "r²SCAN": {"forms": 1, "paths": 1, "further_tops_looked_at": 5}}, "forms": [{"form": "A", "H": {"neighbours_A": {"Ru": [1.67, 1.67], "Al": [1.84, 1.84]}, "next_atom_beyond_those_A": 2.61, "Voronoi_volume_A3": 7.5, "Bader_charge_e": -0.55}, "over_the_lowest_form_eV": {"r²SCAN": 0.0}}], "main_hops": [{"hop": 1, "between_forms": ["A", "A"], "atoms_that_move_A": [["H", 2.98]], "H_at_the_top": {"neighbours_A": {"Ru": [1.68, 2.09, 2.1], "Al": [1.77, 1.77]}, "next_atom_beyond_those_A": 2.53, "Voronoi_volume_A3": 7.5, "Bader_charge_e": -0.6}, "top_over_its_two_ends_eV": {"r²SCAN": [0.2, 0.2]}, "top_over_the_lowest_form_eV": {"r²SCAN": 0.2}}], "lowest_route_in_any_direction": {"hops_in_a_repeat": 1, "repeat_A": 2.98, "highest_hop": 1, "migration_barrier_eV": {"r²SCAN": 0.2, "PBEsol": 0.19, "RPBE": 0.19}}}], "at_the_boundary": [{"defect": "H as an interstitial", "searched": {"PET-MAD": {"starts": 80, "forms": 25, "paths": 703}, "r²SCAN": {"forms": 4, "paths": 4, "further_tops_looked_at": 28}}, "forms": [{"form": "A", "H": {"height_A": 0.0, "neighbours_A": {"Ru": [1.8, 1.83, 1.83], "Al": [2.03, 2.03]}, "next_atom_beyond_those_A": 2.52, "Voronoi_volume_A3": 7.8, "Bader_charge_e": -0.44, "moment_muB": -0.0}, "over_the_lowest_form_eV": {"r²SCAN": 0.0}}, {"form": "B", "H": {"height_A": 0.0, "neighbours_A": {"Ru": [1.72, 1.73], "Al": [2.1, 2.1, 2.11, 2.12]}, "next_atom_beyond_those_A": 3.25, "Voronoi_volume_A3": 7.7, "Bader_charge_e": -0.51, "moment_muB": -0.0}, "over_the_lowest_form_eV": {"r²SCAN": 0.03}}, {"form": "C", "H": {"height_A": 4.7, "neighbours_A": {"Ru": [1.66, 1.66], "Al": [1.83, 1.84]}, "next_atom_beyond_those_A": 2.6, "Voronoi_volume_A3": 7.5, "Bader_charge_e": -0.55, "moment_muB": 0.0}, "over_the_lowest_form_eV": {"r²SCAN": 0.3}}, {"form": "D", "H": {"height_A": 4.6, "neighbours_A": {"Ru": [1.66, 1.67], "Al": [1.83, 1.84]}, "next_atom_beyond_those_A": 2.62, "Voronoi_volume_A3": 7.5, "Bader_charge_e": -0.55, "moment_muB": -0.0}, "over_the_lowest_form_eV": {"r²SCAN": 0.31}}], "main_hops": [{"hop": 1, "between_forms": ["C", "C"], "atoms_that_move_A": [["H", 0.88]], "H_at_the_top": {"height_A": 4.72, "neighbours_A": {"Ru": [1.64, 1.64], "Al": [1.82]}, "next_atom_beyond_those_A": 2.14, "Voronoi_volume_A3": 7.5, "Bader_charge_e": -0.53, "moment_muB": 0.0}, "top_over_its_two_ends_eV": {"r²SCAN": [0.06, 0.06]}, "top_over_the_lowest_form_eV": {"r²SCAN": 0.36}}, {"hop": 2, "between_forms": ["D", "D"], "atoms_that_move_A": [["H", 3.0]], "H_at_the_top": {"height_A": 5.42, "neighbours_A": {"Ru": [1.68, 2.08, 2.1], "Al": [1.77, 1.77]}, "next_atom_beyond_those_A": 2.51, "Voronoi_volume_A3": 7.5, "Bader_charge_e": -0.59, "moment_muB": 0.0}, "top_over_its_two_ends_eV": {"r²SCAN": [0.14, 0.14]}, "top_over_the_lowest_form_eV": {"r²SCAN": 0.46}}, {"hop": 3, "between_forms": ["C", "D"], "atoms_that_move_A": [["H", 2.45]], "H_at_the_top": {"height_A": 5.19, "neighbours_A": {"Ru": [1.69, 2.08, 2.09], "Al": [1.77, 1.77]}, "next_atom_beyond_those_A": 2.49, "Voronoi_volume_A3": 7.5, "Bader_charge_e": -0.6, "moment_muB": 0.0}, "top_over_its_two_ends_eV": {"r²SCAN": [0.16, 0.15]}, "top_over_the_lowest_form_eV": {"r²SCAN": 0.47}}, {"hop": 4, "between_forms": ["C", "D"], "atoms_that_move_A": [["H", 2.73]], "H_at_the_top": {"height_A": 4.74, "neighbours_A": {"Ru": [1.66, 2.09, 2.11], "Al": [1.76, 1.76]}, "next_atom_beyond_those_A": 2.62, "Voronoi_volume_A3": 7.6, "Bader_charge_e": -0.6, "moment_muB": 0.0}, "top_over_its_two_ends_eV": {"r²SCAN": [0.21, 0.2]}, "top_over_the_lowest_form_eV": {"r²SCAN": 0.51}}], "lowest_route_along_[1-10]": {"hops_in_a_repeat": 4, "repeat_A": {"[1-10]": 4.22, "[11-1]": 0.0}, "highest_hop": 3, "migration_barrier_eV": {"r²SCAN": 0.47, "PBEsol": 0.53, "RPBE": 0.48}}, "lowest_route_along_[11-1]": {"hops_in_a_repeat": 2, "repeat_A": {"[1-10]": 0.0, "[11-1]": 5.17}, "highest_hop": 4, "migration_barrier_eV": {"r²SCAN": 0.51, "PBEsol": 0.58, "RPBE": 0.52}}}], "result": {"in the perfect crystal": {"migration_barrier_eV": {"r²SCAN": 0.2, "PBEsol": 0.19, "RPBE": 0.19}}, "along [1-10]": {"migration_barrier_eV": {"r²SCAN": 0.47, "PBEsol": 0.53, "RPBE": 0.48}}, "along [11-1]": {"migration_barrier_eV": {"r²SCAN": 0.51, "PBEsol": 0.58, "RPBE": 0.52}}, "segregation_energy_eV_negative_if_bound": {"r²SCAN": -0.28, "PBEsol": -0.35, "RPBE": -0.3}, "easiest_top_over_the_lowest_state_in_the_perfect_crystal_eV": {"r²SCAN": 0.19, "PBEsol": 0.17, "RPBE": 0.18}, "easiest_direction_less_the_perfect_crystal_eV": {"r²SCAN": 0.27, "PBEsol": 0.34, "RPBE": 0.29}, "agreement": "The methods agree on the sign. In r²SCAN, PBEsol and RPBE the migration barrier is higher along the boundary. They span 0.07 eV, or 21% of the largest.", "with_the_segregation_energy_counted": {"about": "That difference plus the segregation energy is the change in the activation energy of the flux that this defect carries, while it's dilute and in equilibrium with the perfect crystal. A strongly bound one soon fills its sites, and then gains less. Another defect may carry more.", "easiest_direction_less_the_perfect_crystal_eV": {"r²SCAN": -0.01, "PBEsol": -0.01, "RPBE": -0.01}, "agreement": "In r²SCAN, PBEsol and RPBE the difference is within 0.05 eV of zero."}, "log10_rates": {"about": "The common logarithm of (kT/h) exp(−E/kT), per second, with that migration barrier as E. The prefactor is assumed, and entropies and correlation are left out, so it may be off by a few powers of ten. It's for a defect that is already there.", "at_100_C": {"easiest direction": {"r²SCAN": 6.5, "PBEsol": 5.7, "RPBE": 6.4, "spread": 0.8}, "perfect crystal": {"r²SCAN": 10.2, "PBEsol": 10.3, "RPBE": 10.3, "spread": 0.1}}, "at_400_C": {"easiest direction": {"r²SCAN": 9.6, "PBEsol": 9.2, "RPBE": 9.6, "spread": 0.4}, "perfect crystal": {"r²SCAN": 11.6, "PBEsol": 11.7, "RPBE": 11.7, "spread": 0.1}}}}, "structures": {"of": "H as an interstitial, at the boundary, relaxed in r²SCAN", "cell_A": [[8.4373, 5.1668, 0.0], [-8.4373, 5.1668, 0.0], [0.0, 0.0, 27.0687]], "boundary_at_z_A": 13.53, "symbols": "Al Ru Ru Al Al Ru Al Ru Ru Al Al Ru Al Ru Ru Al Al Ru Al Ru Ru Al Al Ru Ru Al Ru Al Al Ru Ru Al Al Ru Ru Al Al Ru Al Ru Al Ru Al Ru Ru Al Ru Al Ru Al Al Ru Ru Al Al Ru Ru Al Al Ru Al Ru Ru Al Ru Al Al Ru Ru Al Al Ru Ru Al Al Ru Al Ru Al Ru Al Ru Ru Al Ru Al Ru Al Al Ru Ru Al Al Ru Ru Al Al Ru Al Ru Ru Al Ru Al Al Ru Ru Al Al Ru Ru Al Al Ru Al Ru Al Ru Al Ru Ru Al Ru Al Ru Al Al Ru Ru Al Al Ru Ru Al Al Ru Al Ru Ru Al Ru Al Al Ru Ru Al Al Ru Ru Al Al Ru Al Ru Al Ru Al Ru Ru Al Ru Al Ru Al Al Ru Ru Al Al Ru Ru Al Al Ru Al Ru H", "lowest_form_A": [[-3.16, 6.12, 0.0], [-3.16, 8.68, 0.0], [-1.06, 10.3, 1.26], [-1.06, 7.74, 1.36], [-1.06, 7.74, 25.71], [-1.06, 10.3, 25.81], [1.06, 0.95, 0.0], [1.06, 3.52, 0.0], [3.16, 5.14, 1.26], [3.16, 2.57, 1.36], [3.16, 2.57, 25.71], [3.16, 5.14, 25.81], [1.06, 6.12, 0.0], [1.06, 8.68, 0.0], [3.16, 10.3, 1.26], [3.16, 7.74, 1.36], [3.16, 7.74, 25.71], [3.16, 10.3, 25.81], [5.27, 6.12, 0.0], [5.27, 8.68, 0.0], [7.38, 10.3, 1.26], [7.38, 7.74, 1.36], [7.38, 7.74, 25.71], [7.38, 10.3, 25.81], [-3.16, 6.84, 2.45], [-3.16, 9.43, 2.52], [-1.06, 8.62, 3.74], [-1.06, 6.04, 3.74], [-3.16, 7.74, 4.92], [-3.16, 10.33, 4.93], [-1.06, 6.91, 6.16], [-1.06, 9.49, 6.17], [-3.16, 6.02, 7.36], [-3.16, 8.6, 7.36], [-1.06, 5.18, 8.6], [-1.06, 7.77, 8.61], [-3.16, 9.46, 9.78], [-3.16, 6.88, 9.79], [-1.06, 6.08, 11.02], [-1.06, 8.66, 11.07], [-3.16, 7.76, 12.17], [-3.17, 5.2, 12.28], [-1.02, 9.4, 13.53], [-1.05, 6.83, 13.53], [-3.17, 5.2, 14.79], [-3.16, 7.77, 14.9], [-1.06, 8.66, 16.0], [-1.06, 6.08, 16.05], [-3.17, 6.89, 17.28], [-3.16, 9.46, 17.29], [-1.06, 7.77, 18.46], [-1.06, 5.18, 18.47], [-3.16, 8.6, 19.71], [-3.16, 6.02, 19.71], [-1.06, 9.49, 20.9], [-1.06, 6.91, 20.9], [-3.17, 10.33, 22.14], [-3.16, 7.74, 22.15], [-1.06, 6.04, 23.32], [-1.06, 8.62, 23.33], [-3.16, 9.43, 24.55], [-3.17, 6.84, 24.62], [1.05, 1.68, 2.45], [1.05, 4.27, 2.52], [3.16, 3.45, 3.74], [3.16, 0.88, 3.74], [1.05, 2.57, 4.92], [1.05, 5.16, 4.93], [3.16, 1.74, 6.16], [3.16, 4.32, 6.17], [1.05, 0.85, 7.35], [1.06, 3.43, 7.36], [3.16, 0.01, 8.59], [3.16, 2.6, 8.61], [1.06, 4.3, 9.78], [1.05, 1.72, 9.78], [3.17, 0.9, 11.01], [3.17, 3.5, 11.07], [1.04, 2.64, 12.12], [1.05, 0.02, 12.2], [3.16, 4.22, 13.53], [3.17, 1.66, 13.53], [1.05, 0.02, 14.86], [1.04, 2.64, 14.94], [3.17, 3.5, 15.99], [3.17, 0.91, 16.06], [1.05, 1.72, 17.29], [1.06, 4.3, 17.29], [3.16, 2.6, 18.46], [3.16, 0.01, 18.47], [1.05, 3.44, 19.71], [1.05, 0.85, 19.71], [3.16, 4.32, 20.9], [3.16, 1.74, 20.9], [1.05, 5.16, 22.14], [1.05, 2.57, 22.15], [3.16, 0.88, 23.32], [3.16, 3.45, 23.33], [1.05, 4.27, 24.55], [1.05, 1.68, 24.62], [1.05, 6.84, 2.45], [1.05, 9.43, 2.51], [3.16, 8.62, 3.74], [3.16, 6.04, 3.74], [1.05, 7.74, 4.92], [1.05, 10.33, 4.93], [3.16, 6.9, 6.16], [3.16, 9.49, 6.16], [1.05, 6.02, 7.36], [1.05, 8.6, 7.36], [3.16, 5.18, 8.6], [3.16, 7.77, 8.61], [1.06, 9.46, 9.77], [1.06, 6.88, 9.79], [3.17, 6.07, 11.02], [3.17, 8.65, 11.07], [1.05, 7.77, 12.17], [1.05, 5.21, 12.27], [3.14, 9.38, 13.53], [3.16, 6.82, 13.53], [1.05, 5.21, 14.8], [1.06, 7.77, 14.9], [3.17, 8.66, 16.0], [3.17, 6.07, 16.05], [1.05, 6.89, 17.28], [1.06, 9.46, 17.3], [3.16, 7.77, 18.46], [3.16, 5.18, 18.47], [1.05, 8.6, 19.71], [1.06, 6.02, 19.71], [3.16, 9.49, 20.9], [3.16, 6.91, 20.9], [1.05, 10.33, 22.14], [1.05, 7.74, 22.15], [3.16, 6.04, 23.32], [3.16, 8.62, 23.33], [1.05, 9.43, 24.55], [1.05, 6.84, 24.62], [5.27, 6.84, 2.46], [5.27, 9.43, 2.52], [7.38, 8.62, 3.74], [7.38, 6.04, 3.74], [5.27, 7.74, 4.92], [5.27, 10.33, 4.93], [7.38, 6.91, 6.16], [7.38, 9.49, 6.17], [5.27, 6.02, 7.36], [5.27, 8.6, 7.36], [7.38, 5.18, 8.6], [7.38, 7.77, 8.61], [5.27, 9.46, 9.78], [5.28, 6.88, 9.79], [7.38, 6.08, 11.02], [7.37, 8.67, 11.07], [5.27, 7.76, 12.17], [5.28, 5.2, 12.28], [7.38, 9.4, 13.53], [7.38, 6.84, 13.53], [5.28, 5.2, 14.79], [5.28, 7.76, 14.89], [7.37, 8.67, 16.0], [7.38, 6.08, 16.05], [5.27, 6.89, 17.27], [5.27, 9.47, 17.29], [7.38, 7.77, 18.46], [7.38, 5.18, 18.47], [5.27, 8.6, 19.71], [5.27, 6.02, 19.71], [7.38, 9.49, 20.9], [7.38, 6.91, 20.9], [5.27, 10.33, 22.14], [5.27, 7.74, 22.15], [7.38, 6.04, 23.33], [7.38, 8.62, 23.33], [5.27, 9.43, 24.55], [5.27, 6.84, 24.62], [1.42, 1.22, 13.53]], "top_of_the_easiest_route_A": [[-3.16, 6.12, 0.0], [-3.16, 8.68, 0.0], [-1.06, 10.3, 1.26], [-1.06, 7.74, 1.36], [-1.06, 7.74, 25.71], [-1.06, 10.3, 25.81], [1.06, 0.95, 0.0], [1.06, 3.52, 0.0], [3.16, 5.14, 1.26], [3.16, 2.57, 1.36], [3.16, 2.57, 25.71], [3.16, 5.14, 25.81], [1.06, 6.12, 0.0], [1.06, 8.68, 0.0], [3.16, 10.3, 1.26], [3.16, 7.74, 1.36], [3.16, 7.74, 25.71], [3.16, 10.3, 25.81], [5.27, 6.12, 0.0], [5.27, 8.68, 0.0], [7.38, 10.3, 1.26], [7.38, 7.74, 1.36], [7.38, 7.74, 25.71], [7.38, 10.3, 25.81], [-3.16, 6.85, 2.45], [-3.17, 9.44, 2.52], [-1.05, 8.62, 3.73], [-1.05, 6.04, 3.75], [-3.15, 7.74, 4.92], [-3.17, 10.33, 4.94], [-1.05, 6.91, 6.17], [-1.05, 9.49, 6.17], [-3.16, 6.03, 7.36], [-3.16, 8.62, 7.37], [-1.06, 5.22, 8.61], [-1.06, 7.81, 8.62], [-3.15, 9.48, 9.78], [-3.16, 6.9, 9.8], [-1.06, 6.09, 11.03], [-1.05, 8.68, 11.08], [-3.17, 7.78, 12.18], [-3.17, 5.22, 12.29], [-1.06, 9.4, 13.54], [-1.06, 6.84, 13.54], [-3.18, 5.21, 14.8], [-3.17, 7.78, 14.9], [-1.06, 8.67, 15.99], [-1.06, 6.08, 16.06], [-3.17, 6.89, 17.28], [-3.17, 9.47, 17.28], [-1.06, 7.78, 18.46], [-1.06, 5.18, 18.47], [-3.17, 8.6, 19.71], [-3.17, 6.02, 19.71], [-1.06, 9.49, 20.9], [-1.06, 6.91, 20.9], [-3.17, 10.33, 22.14], [-3.17, 7.74, 22.15], [-1.06, 6.04, 23.32], [-1.06, 8.62, 23.33], [-3.16, 9.44, 24.55], [-3.17, 6.85, 24.62], [1.05, 1.68, 2.45], [1.05, 4.26, 2.52], [3.16, 3.45, 3.74], [3.17, 0.88, 3.74], [1.06, 2.56, 4.92], [1.05, 5.15, 4.94], [3.18, 1.75, 6.15], [3.15, 4.32, 6.18], [1.18, 0.73, 7.25], [1.02, 3.39, 7.38], [3.18, 0.01, 8.61], [3.17, 2.6, 8.61], [1.04, 4.32, 9.8], [1.05, 1.73, 9.81], [3.17, 0.91, 11.02], [3.16, 3.49, 11.08], [1.05, 2.62, 12.2], [1.05, 0.05, 12.27], [3.16, 4.23, 13.54], [3.16, 1.66, 13.54], [1.05, 0.05, 14.79], [1.05, 2.61, 14.91], [3.16, 3.5, 15.99], [3.16, 0.92, 16.06], [1.05, 1.73, 17.28], [1.05, 4.3, 17.29], [3.16, 2.61, 18.46], [3.16, 0.02, 18.47], [1.05, 3.44, 19.71], [1.05, 0.85, 19.71], [3.16, 4.33, 20.9], [3.16, 1.74, 20.9], [1.05, 5.16, 22.14], [1.05, 2.57, 22.15], [3.16, 0.88, 23.32], [3.16, 3.45, 23.33], [1.05, 4.27, 24.55], [1.05, 1.68, 24.62], [1.05, 6.84, 2.46], [1.06, 9.43, 2.5], [3.16, 8.62, 3.73], [3.16, 6.04, 3.75], [1.06, 7.73, 4.91], [1.05, 10.32, 4.89], [3.16, 6.9, 6.17], [3.16, 9.48, 6.15], [1.06, 5.99, 7.37], [1.06, 8.57, 7.36], [3.16, 5.17, 8.61], [3.16, 7.77, 8.62], [1.06, 9.47, 9.79], [1.05, 6.9, 9.8], [3.14, 6.07, 11.03], [3.16, 8.66, 11.09], [1.05, 7.78, 12.18], [1.04, 5.22, 12.29], [3.15, 9.4, 13.54], [3.16, 6.83, 13.54], [1.05, 5.21, 14.8], [1.05, 7.78, 14.9], [3.16, 8.67, 16.0], [3.16, 6.08, 16.06], [1.05, 6.89, 17.28], [1.05, 9.47, 17.28], [3.16, 7.78, 18.46], [3.16, 5.18, 18.47], [1.05, 8.6, 19.71], [1.05, 6.02, 19.71], [3.16, 9.49, 20.9], [3.16, 6.91, 20.9], [1.05, 10.33, 22.14], [1.05, 7.74, 22.15], [3.16, 6.04, 23.32], [3.16, 8.62, 23.33], [1.05, 9.43, 24.55], [1.05, 6.84, 24.62], [5.27, 6.84, 2.46], [5.27, 9.43, 2.52], [7.38, 8.62, 3.74], [7.37, 6.05, 3.75], [5.28, 7.73, 4.92], [5.28, 10.33, 4.93], [7.39, 6.91, 6.19], [7.37, 9.49, 6.18], [5.26, 6.03, 7.37], [5.24, 8.62, 7.35], [7.41, 5.23, 8.59], [7.22, 7.89, 8.68], [5.26, 9.48, 9.81], [5.25, 6.89, 9.82], [7.37, 6.09, 11.03], [7.37, 8.68, 11.1], [5.26, 7.78, 12.19], [5.26, 5.21, 12.28], [7.37, 9.4, 13.56], [7.37, 6.84, 13.54], [5.26, 5.21, 14.8], [5.27, 7.78, 14.91], [7.38, 8.67, 16.0], [7.38, 6.08, 16.06], [5.27, 6.89, 17.28], [5.27, 9.47, 17.29], [7.38, 7.78, 18.46], [7.38, 5.18, 18.47], [5.27, 8.6, 19.71], [5.27, 6.02, 19.71], [7.38, 9.49, 20.9], [7.38, 6.91, 20.9], [5.27, 10.33, 22.14], [5.27, 7.74, 22.15], [7.38, 6.04, 23.32], [7.38, 8.62, 23.33], [5.27, 9.44, 24.55], [5.27, 6.85, 24.62], [0.21, 1.73, 8.35]]}, "run_times": ["search for forms and paths on the learned potential PET-MAD (177 atoms): 5,975 s on 16 vCPUs (Intel Xeon).", "r²SCAN relaxations of forms, paths and saddles in the DFT code, 25 runs (129 to 177 atoms): 81 to 3,287 s each on 8 vCPUs (AMD EPYC, Intel Xeon).", "search for forms and paths on the learned potential PET-MAD, 9 runs (129 to 177 atoms): 3 to 672 s each on 8 vCPUs (AMD EPYC, Intel Xeon).", "r²SCAN single point, with a search for lower electronic states, in the DFT code, 11 runs (129 to 177 atoms): 40 to 146 s each on one H100.", "PBEsol stresses of the perfect crystal, for its lattice, in the DFT code (2 atoms): 5 s on 16 vCPUs (AMD EPYC).", "PBEsol single point, with a search for lower electronic states, in the DFT code, 8 runs (129 to 177 atoms): 23 to 34 s each on one H100.", "RPBE stresses of the perfect crystal, for its lattice, in the DFT code (2 atoms): 5 s on 16 vCPUs (AMD EPYC).", "RPBE single point, with a search for lower electronic states, in the DFT code, 8 runs (129 to 177 atoms): 21 to 43 s each on one H100.", "r²SCAN single point, with a search for lower electronic states, in the DFT code (128 atoms): 307 s on 16 vCPUs (AMD EPYC).", "PBEsol single point, with a search for lower electronic states, in the DFT code (128 atoms): 22 s on one H200.", "RPBE single point, with a search for lower electronic states, in the DFT code (128 atoms): 21 s on one H200."]}